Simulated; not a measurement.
{"formula": "Na2GeO2(OH)2·5H2O", "space_group": "P2_1", "property": "Bader charges", "method": {"name": "r²SCAN+rVV10, with Bader's analysis of the density", "program": "our DFT code", "known_error": "In our tests on over 100 crystals, our DFT code's and VASP's mean charges of an element differed by 0.01 e in the median, and by about 0.3 e at most, in perchlorates, where our DFT code's match a calculation with all the electrons."}, "notes": ["Sites are numbered by element in the order of the structure's list, and are given only where an element's atoms differ by 0.05 e or more.", "A Bader charge is not an oxidation state: in a salt it's usually smaller, and in an alloy it also counts how the atoms share the space.", "Our own script averages the atoms' charges, and gives any maximum of the density on a bond between two like atoms of a non-metal or metalloid to those atoms.", "The remaining notes are on the crystal's structure and ground state.", "The gap in r²SCAN+rVV10 is typically 20 to 30% too narrow, by our tests."], "values": {"mean_charges_e": {"Na": 0.89, "Ge": 2.43, "O": -1.3, "H": 0.62}, "charges_of_unlike_sites_e": {"O1": -1.28, "O2": -1.29, "O3": -1.31, "O4": -1.3, "O5": -1.33, "O6": -1.28, "O7": -1.3, "O8": -1.31, "O9": -1.32}, "mean_basin_volumes_Å3": {"Na": 8.5, "Ge": 8.1, "O": 17.8, "H": 1.7}}, "structure": {"cell": {"a": 6.306, "b": 5.918, "c": 11.297, "beta": 101.85}, "sites": [["Na", "2a", 0.0654, 0, 0.1162], ["Na", "2a", 0.4212, 0.0243, 0.3601], ["Ge", "2a", 0.2093, 0.0417, 0.6313], ["O", "2a", 0.0507, 0.8841, 0.918], ["O", "2a", 0.0497, 0.0781, 0.3173], ["O", "2a", 0.0699, 0.5061, 0.396], ["O", "2a", 0.2544, 0.6802, 0.2213], ["O", "2a", 0.2686, 0.3218, 0.5921], ["O", "2a", 0.2988, 0.3583, 0.9212], ["O", "2a", 0.3296, 0.8428, 0.5435], ["O", "2a", 0.3451, 0.0129, 0.7797], ["O", "2a", 0.4278, 0.1508, 0.1545], ["H", "2a", 0.0495, 0.2388, 0.3418], ["H", "2a", 0.0693, 0.5035, 0.6551], ["H", "2a", 0.0667, 0.4825, 0.1226], ["H", "2a", 0.165, 0.9135, 0.8723], ["H", "2a", 0.1865, 0.3787, 0.511], ["H", "2a", 0.2, 0.611, 0.2893], ["H", "2a", 0.2208, 0.7468, 0.492], ["H", "2a", 0.3157, 0.2286, 0.8674], ["H", "2a", 0.3392, 0.2959, 1.0029], ["H", "2a", 0.3981, 0.6138, 0.2202], ["H", "2a", 0.4751, 0.5443, 0.876], ["H", "2a", 0.4796, 0.7865, 0.8182]], "relaxed_in": "r²SCAN+rVV10", "starting_structure": "a guess, made by putting other elements into another crystal's structure, and relaxing or resizing it with learned potentials"}, "ground_state": {"method": "r²SCAN+rVV10", "program": "our DFT code", "energy_above_hull_meV_per_atom": 0, "magnetic_order": "none"}, "run_times": {"this_property": ["Our DFT code, r²SCAN+rVV10 single point with Bader charges (48 atoms, 96 k-points): 32 s on 16 vCPUs (Intel Xeon)."]}}